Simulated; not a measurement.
{"formula": "Fr2AuO2", "space_group": "I4/mmm", "property": "band gap", "method": {"name": "HSE06, without phonons or spin–orbit coupling", "program": "dft", "known_error": "We have no test on such magnets, and in our tests on 44 magnetic insulators of 3d metals HSE06 missed the measured gap by 0.7 eV on average."}, "notes": ["The least direct gap is taken within one spin.", "HSE06's band edges were sought on its k-mesh, at points where the ground state's bands lie at or near their edges, and where its own levels pointed to a narrower gap. So a place that symmetry doesn't fix is usually taken from those bands, and is only rough.", "HSE06 with spin–orbit coupling isn't set up here for magnets.", "Spin–orbit coupling, which is left out, may change this gap.", "Coordinates of k are in the reciprocal axes of the conventional cell.", "The remaining notes are on the crystal's structure and ground state.", "Nearly all the compounds of Fr from which the hull is built are copies of like elements' compounds, so a missing competing phase is likelier than usual.", "Without a U, r²SCAN+rVV10 can turn an insulating oxide or halide with moments into a metal.", "r²SCAN+rVV10 can give a metal moments that are too large, or that the real one lacks, and can choose the wrong order."], "caution": "The crystal's structure or ground state is in some doubt; see the notes after the results.", "structure": {"cell": {"a": 4.432, "c": 14.309}, "sites": [["Fr", "4e", 0, 0, 0.3474], ["Au", "2a", 0, 0, 0], ["O", "4e", 0, 0, 0.1339]], "relaxed_in": "r²SCAN+rVV10", "starting_structure": "a guess, made by putting other elements into another crystal's structure, with its cell estimated from like compounds, by learned potentials and a fit to DFT's volumes"}, "values": {"band_gap_eV": 1.04, "gap_type": "indirect", "valence_top_at": "zone-boundary point k = (0.5, 0.5, 0.5)", "conduction_bottom_at": "near k = (0.5, 0, 0)", "least_direct_gap_eV": 1.53, "least_direct_gap_at": "near k = (0.5, 0, 0)", "band_gap_with_spin_orbit_eV": null, "sizes_of_the_largest_moments_within_atomic_spheres_μB": {"O": 0.35, "Au": 0.23}}, "ground_state": {"method": "r²SCAN+rVV10", "program": "dft", "energy_above_hull_meV_per_atom": 6, "band_gap_eV": 0.0, "band_gap_with_spin_orbit_eV": 0.0, "magnetic_order": "ferromagnetic", "kind_of_order_is_decided_in_this_method": false}, "notes_on_the_results": {"notes": ["Both edges belong to the minority spin.", "The structure was relaxed as a metal's, since r²SCAN+rVV10 leaves it no gap.", "The remaining notes are on the crystal's structure and ground state.", "A distortion to a lower symmetry strains the crystal by up to 1.6%, which is averaged out in the structure that is given."]}, "run_times": {"this_property": ["HSE06 single point with band energies, 2 runs (5 atoms, 144 k-points, spin-polarised): 21 s (bands at 7 k-points) and 57 s (bands at 5 k-points) on 16 vCPUs."]}}